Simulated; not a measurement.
{"formula": "Gd3Mg2Sb3O14", "space_group": "R-3m", "property": "effective masses", "method": {"name": "r²SCAN without spin–orbit coupling or phonons, as the bare bands' conductivity masses, averaged over each edge's carriers at 300 K", "program": "The DFT code and BoltzTraP2 26.3.1", "known_error": "We have no test on magnets, whose masses depend strongly on the functional."}, "notes": ["A carrier's mass is the harmonic mean over directions.", "The distance to the next band is the least at one k-point, among the states within 0.1 eV of the edge.", "The masses are averaged over magnetic domains.", "A density-of-states mass is that of one band with both spins which would hold as many carriers.", "The moments are held in their order, which a real crystal may have lost at 300 K. Another order, even of nearly the same energy, can halve or double a heavy mass.", "Coordinates of k are in the reciprocal axes of the conventional cell.", "The remaining notes are on the crystal's structure and ground state.", "The gap in r²SCAN is typically 20 to 30% too narrow, by our tests.", "r²SCAN can choose the wrong magnetic order, or give one to a crystal that really has none."], "caution": "Some of these results are doubtful; see the notes after them.", "values": {"electron_mass_mₑ": 0.42, "electron_density_of_states_mass_mₑ": 0.32, "effective_density_of_conduction_states_at_300_K_per_cm3": 4.6e+18, "conduction_bottom_at": "Γ", "distance_to_the_next_conduction_band_of_its_spin_eV": 1.17, "distance_to_the_conduction_bottom_of_the_other_spin_eV": 0.02, "hole_mass_mₑ": 1.7, "hole_masses_by_direction_mₑ": {"in the ab plane": 3.0, "along c": 0.89}, "hole_density_of_states_mass_mₑ": 2.0, "effective_density_of_valence_states_at_300_K_per_cm3": 7.1e+19, "valence_top_at": "near k = (0.2, 0, 1.36)", "distance_to_the_next_valence_band_of_its_spin_eV": 0.11, "distance_to_the_valence_top_of_the_other_spin_eV": 0.09}, "structure": {"cell": {"a": 7.359, "c": 17.374}, "sites": [["Gd", "9d", 0.5, 0, 0.5], ["Mg", "3a", 0, 0, 0], ["Mg", "3b", 0, 0, 0.5], ["Sb", "9e", 0.5, 0, 0], ["O", "6c", 0, 0, 0.1152], ["O", "18h", 0.1352, 0.8648, 0.6886], ["O", "18h", 0.145, 0.855, 0.4436]], "relaxed_in": "r²SCAN", "starting_structure": "a guess, made by putting other elements into another crystal's structure, and relaxing or resizing it with learned potentials"}, "ground_state": {"method": "r²SCAN", "program": "dft", "energy_above_hull_meV_per_atom": 0, "magnetic_order": "ferrimagnetic", "kind_of_order_is_decided_in_this_method": false}, "notes_on_the_results": {"notes": ["HSE06 puts the valence top at zone-boundary point k = (0, 0, 1.5), so the holes' masses may differ from these.", "The remaining notes are on the crystal's structure and ground state.", "The magnetic order is undecided, since the lowest states are too close to rank with confidence.", "The gap depends on the order: in r²SCAN and on the same k-points, another state, with opposed spins and no net moment, has a gap that is 0.14 eV wider."]}, "run_times": {"this_property": ["r²SCAN single point with band energies, 7 runs (22 atoms, 196 k-points, spin-polarised): from 30 s (bands at 1 k-point) to 1.7 min (bands at 262 k-points) on 16 vCPUs, summing to 7.5 min.", "BoltzTraP2, band interpolation and Boltzmann transport (22 atoms, 10 bands, 612 irreducible k-points): 32 s on 4 vCPUs (AMD EPYC).", "Together these used 2.0 vCPU-hours."]}}